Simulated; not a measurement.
{"series": "Reactions of NiHCl in the gas: exchange at Ni–Cl", "what_changes": "the other molecule", "about": "These values are gathered from the members' own records, and the series may have further members that aren't given here. A pair of members is compared in the methods that have both. The methods disagree on it if two put it in opposite orders, each by more than any stated margin, and it's otherwise too close to tell if one is within that margin. Signs are counted likewise. A percentage is null where the mean size is within the margin. Agreement between methods doesn't show that they're right.", "quantities": [{"quantity": "the reaction's enthalpy at 298 K, in kJ/mol", "methods_and_checks": ["Single points in def2-TZVPD in PySCF, on ωB97X-D3(BJ) structures (or in a few cases ωB97X-V's) that the learned potential OrbMol-v2 proposed, with harmonic thermal terms. Each is one reaction of free molecules in the gas, which was listed by rule, and the pair may react faster in another way. Against measurements on small molecules, ωB97M-V missed three of our five marks. Its reaction enthalpies are off by 7 kJ/mol on average (8%) in 27 cases with no transition metal, which passed, and by 20 (24%) in 14 with one, which missed. Its 16 rates of abstraction are off threefold on average, which passed. Its 12 other rates are off twentyfold, and their changes between like cases by 106%, which missed. The worst are its only two of transition metals: Ti(NMe2)4 with NH3 is ten million times too slow, for no known reason, and Fe(CO)4 with H2, which changes spin, 20,000 times too fast. Its 20 activation energies are off by 7 kJ/mol (42%), which missed. In that order CCSD(T), which lacks that Ti case, is off by 6%, 16%, elevenfold, eightfold and 21%. Four more cases have no calculated rate. Nearly all the rates are of silanes and germanes, and none is of Mo, W, Ru, Rh or Ir, nor of an exchange between centres, a silylation, an addition to an oxo or a transfer of O."], "members": [{"member": "NiHCl + AlH3 → NiH2 + AlH2Cl (NiHCl as a triplet) (NiH2 as a triplet)", "note": "Its own record has doubts.", "ωB97M-V": -15.9, "PW6B95-D3(BJ)": -12.6, "PBE0-D3(BJ)": -12.9, "r²SCAN-D4": -18.5}, {"member": "NiHCl + BH3 → NiH2 + BH2Cl (NiHCl as a triplet) (NiH2 as a triplet)", "note": "Its own record has doubts.", "ωB97M-V": 48.4, "PW6B95-D3(BJ)": 49.1, "PBE0-D3(BJ)": 47.4, "r²SCAN-D4": 45.5}, {"member": "NiHCl + H2 → NiH2 + HCl (NiHCl as a triplet) (NiH2 as a triplet)", "note": "Its own record has doubts.", "ωB97M-V": 135.0, "PW6B95-D3(BJ)": 140.7, "PBE0-D3(BJ)": 136.7, "r²SCAN-D4": 140.5}, {"member": "NiHCl + SiH4 → NiH2 + SiH3Cl (NiHCl as a triplet) (NiH2 as a triplet)", "note": "Its own record has doubts.", "ωB97M-V": 60.5, "PW6B95-D3(BJ)": 64.6, "PBE0-D3(BJ)": 63.5, "r²SCAN-D4": 61.6}], "agreement": {"margin": 4.0, "all methods": {"on_each_member's_sign": {"agree": 4, "disagree": 0}, "on_each_pair's_order": {"agree": 6, "disagree": 0}}, "PW6B95-D3(BJ) against ωB97M-V": {"on_each_member's_sign": {"agree": 4, "disagree": 0}, "on_each_pair's_order": {"agree": 6, "disagree": 0}, "mean_difference": 3.45, "mean_absolute_difference_as_percent_of_the_mean_size": 5.3, "mean_absolute_difference_in_changes_between_members_as_percent_of_their_mean_size": 3.4}, "PBE0-D3(BJ) against ωB97M-V": {"on_each_member's_sign": {"agree": 4, "disagree": 0}, "on_each_pair's_order": {"agree": 6, "disagree": 0}, "mean_difference": 1.67, "mean_absolute_difference_as_percent_of_the_mean_size": 3.3, "mean_absolute_difference_in_changes_between_members_as_percent_of_their_mean_size": 2.9}, "r²SCAN-D4 against ωB97M-V": {"on_each_member's_sign": {"agree": 4, "disagree": 0}, "on_each_pair's_order": {"agree": 6, "disagree": 0}, "mean_difference": 0.275, "mean_absolute_difference_as_percent_of_the_mean_size": 4.7, "mean_absolute_difference_in_changes_between_members_as_percent_of_their_mean_size": 6.2}}}]}